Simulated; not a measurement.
{"formula": "MnZr6Cl15", "space_group": "Im-3m", "property": "orbital make-up of the electronic states", "method": {"name": "r²SCAN+rVV10, with Löwdin's projections of the states", "program": "our DFT code", "known_error": "In our tests on 61 crystals, our DFT code and VASP agreed within 0.05 eV on a centre and 1 point on a share nine times in ten, but another choice of orbitals often changes a share by 10 to 60% of itself, and typically moves a centre by 0.1 eV, or by 0.3 for an early metal's d and 0.7 for a metal's p."}, "notes": ["Our DFT code projects the states on free atoms' orbitals, made orthogonal by Löwdin's method, and our own script averages over energy, so counts and shares are approximate.", "A shell's centre is the mean energy of the middle 80% of its filled states, over all its element's atoms, and its marks are the means around their 10% and 90% points. Its count includes its share of the bonds, so a formally empty shell has one too.", "Energies are from the Fermi level, and states are counted down to −12 eV, or −17 for Zr 4d and Cl 3p. A shell may have gaps between its marks, so its centre is a mean and needn't be a level. Weight in a distant band can pull a mark far out, and the centre too.", "Densities of states are of both spins, and are converged to about 5%, except beside narrow peaks and in dips. Those at the Fermi level are averaged over about 0.1 eV, so beside a steep edge they take in its tail.", "The rest of the states lies in shells that aren't named, such as most elements' outer s, or in no orbital, as between the atoms. Most metals' empty p shells aren't projected on, so their neighbours' counts and shares take in part of that weight.", "The remaining notes are on the crystal's structure and ground state.", "Without a U, r²SCAN+rVV10 can turn an insulating oxide or halide with moments into a metal.", "r²SCAN+rVV10 can give a metal moments that are too large, or that the real one lacks, and can choose the wrong order."], "caution": "The crystal's structure or ground state is in some doubt; see the notes after the results.", "values": {"filled_shells": {"Mn 3d": {"electrons_per_atom": 6.1, "centre_eV": -1.27, "lower_mark_eV": -2.1, "upper_mark_eV": -0.9}, "Zr 4d": {"electrons_per_atom": 2.7, "centre_eV": null, "lower_mark_eV": null, "upper_mark_eV": -0.5}, "Cl 3p": {"electrons_per_atom": 5.4, "centre_eV": -4.14, "lower_mark_eV": -5.4, "upper_mark_eV": -2.8}}, "states_at_the_fermi_level_per_eV_per_atom": 0.048, "mean_states_per_eV_per_atom_in_ranges_from_the_fermi_level": {"−1.5 to 0 eV": 0.36, "−0.3 to 0 eV": 0.1, "0 to 0.3 eV": 0.23, "0 to 1.5 eV": 0.061}, "shares_at_the_fermi_level_percent": {"Zr 4d": 78, "Cl 3p": 9, "Mn 3d": 1, "the rest": 12}, "states_at_the_fermi_level_per_eV_per_atom_of_its_element": {"Mn 3d": 0.006, "Zr 4d": 0.14, "Cl 3p": 0.007}}, "structure": {"cell": {"a": 10.191}, "sites": [["Mn", "2a", 0, 0, 0], ["Zr", "12e", 0.2403, 0, 0], ["Cl", "6b", 0, 0.5, 0.5], ["Cl", "24h", 0, 0.2498, 0.2498]], "relaxed_in": "r²SCAN+rVV10", "starting_structure": "a guess, made by putting other elements into another crystal's structure, and relaxing or resizing it with learned potentials"}, "ground_state": {"method": "r²SCAN+rVV10", "program": "our DFT code", "energy_above_hull_meV_per_atom": 41, "magnetic_order": "ferrimagnetic", "kind_of_order_is_decided_in_this_method": false}, "notes_on_the_results": {"notes": ["Part of Zr 4d lies far down, among the s bands, which pull its lower mark down to −9.6 eV, and can pull its centre too, which comes out at −3.40 eV, so neither is given as a value.", "Within 1.5 eV of the Fermi level the density of states, per eV and atom and averaged over about 0.1 eV, is highest (0.89) at −1.45 eV. It stays above half of that from −1.58 to −1.27 eV, which reaches beyond those 1.5 eV. Unaveraged, it is under 0.002, as in a gap or a very light band, from about +0.48 to +1.52 eV.", "The remaining notes are on the crystal's structure and ground state.", "The magnetic order is undecided, since the lowest states are too close to rank with confidence.", "A distortion to a lower symmetry strains the crystal by up to 1.4% and shifts atoms by up to 0.04 Å, which is averaged out in the structure that is given."]}, "run_times": {"this_property": ["Our DFT code, r²SCAN+rVV10 single point with density of states (22 atoms, 5×5×5 k-mesh, 9×9×9 k-mesh for the density of states, spin-polarised): 63 s on 16 vCPUs (AMD EPYC)."]}}